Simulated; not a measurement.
{"material": "F-43m InAs(110) on F-43m HfPdSn(110)", "family": "junctions of semiconductors and insulators", "design": {"substrate": "HfPdSn", "film": "InAs", "fit": 1}, "method": "One abrupt interface between two stoichiometric slabs in vacuum, at 0 K, with the film strained to the substrate. Indices are on the axes of each space group's standard setting. Each crystal was relaxed beforehand in r²SCAN+rVV10 in VASP. The learned potential PET-MAD ranked its faces and endings, and with D3 chose the arrangement, and but for magnetic metals and some other magnets set the film's thinning and inner displacements and each slab's far face, which DFT holds as they are. r²SCAN+rVV10 in our DFT code (PAW, 480 eV, dipole correction) relaxed up to 6 Å on each side of the interface, and the same atoms of each slab alone, for up to three pairs of endings. The values are those of the pair with the highest work of separation less the cost of its two cuts, which is the potential's less what the bare slabs gain in DFT. Band edges are those of the unstrained bulk crystals in HSE06, plus any spin–orbit shift from r²SCAN in VASP, lined up by the atoms' potentials in each slab's middle, and followed to the interface along any field there.", "check_against_measurements": {"summary": "The valence offsets were compared with published measurements on 103 pairs, whatever face was measured, and the conduction offsets on 40, many of them derived from measured gaps. They were 0.91 and 0.93 eV off (root mean square). Half of the valence offsets were within 0.38 eV, but 19 missed by over 1 eV, and the worst by 3.9 eV. Sorted afterwards, those with a face that is said to be made neutral by a partly filled plane, or with a warning of a field, did no better than predicting no change, and those with a gap of over 6 eV were about 1.2 eV off. The work and the dipole are unchecked. About a fifth of the library was added after this comparison: most of its magnets, ordered alloys and semimetals, every crystal of over 24 atoms, and those with Pr, Nd or a noble gas.", "properties": {"valence offset": {"bar": "missed, with a mean error in a change of 0.92 eV, against a bar of 0.35 and 1.76 for predicting no change", "least_change_taken_as_resolved": "0.95 eV"}, "conduction offset": {"bar": "missed, with a mean error in a change of 0.70 eV, against a bar of 0.35 and 1.42 for predicting no change", "least_change_taken_as_resolved": "0.95 eV"}}}, "known_limit": "Our DFT code often warns that a k-mesh, which is shifted off Γ, lacks the crystal's symmetry. For 107 bulk crystals with that warning, the HSE06 gaps were within 0.1 eV of VASP's. Its effect on the slabs is untested.", "warnings": ["Nothing tests how far the two crystals would react in time, or whether this interface could be grown. Other faces, endings or oxygen contents can give very different values."], "caution": "Some of these results are doubtful; see the notes after them.", "substrate": {"formula": "HfPdSn", "space_group": "F-43m", "lattice_lengths_A": [6.301, 6.301, 6.301], "face": "(110)", "cells_in_the_ending": 1, "outer_planes_before_relaxing": "HfPdSn, HfPdSn at 2.2 Å", "on_the_relaxed_bare_face": "each element's outermost atom lies at a depth of 0.0 Å for Sn, 0.3 Å for Pd and 0.3 Å for Hf", "hse06_gap_eV": 0.58, "r2scan_rvv10_gap_without_spin_orbit_coupling_eV": 0.48, "spin_orbit_coupling_included": true, "bare_ionisation_energy_eV": 4.67, "bare_electron_affinity_eV": 4.09}, "film": {"formula": "InAs", "space_group": "F-43m", "lattice_lengths_A": [6.088, 6.088, 6.088], "face": "(110)", "cells_in_the_ending": 1, "outer_planes_before_relaxing": "InAs, InAs at 2.2 Å", "on_the_relaxed_bare_face": "each element's outermost atom lies at a depth of 0.0 Å for As and 0.7 Å for In", "note": "The lattice lengths are the unstrained crystal's, and the bare levels the strained film's.", "hse06_gap_eV": 0.29, "r2scan_rvv10_gap_without_spin_orbit_coupling_eV": 0.12, "spin_orbit_coupling_included": true, "bare_ionisation_energy_eV": 5.21, "bare_electron_affinity_eV": 4.92}, "fit": "1 cell of InAs(110) on 1 of HfPdSn(110), with [1-10] along [1-10], in 28.1 Å² and 52 atoms; the film is strained by +3.5% and +3.5% in the plane and −2.3% along its normal", "values": {"valence_offset_eV": -0.54, "conduction_offset_eV": -0.83, "work_of_separation_J_per_m2": 2.18, "shortest_distance_across_A": 2.57, "interface_dipole_eV": 0.0, "alignment": "a broken gap (type III), with the lower conduction edge in InAs and the higher valence edge in HfPdSn"}, "standard_errors": {"valence_offset_eV": 0.2, "conduction_offset_eV": 0.2, "interface_dipole_eV": 0.2}, "definitions": {"valence_offset_eV": "The film's valence edge less the substrate's.", "conduction_offset_eV": "The film's conduction edge less the substrate's.", "work_of_separation_J_per_m2": "The energy to part the interface into two relaxed slabs, with the film still strained.", "shortest_distance_across_A": "The shortest distance between an atom of the substrate and one of the film.", "interface_dipole_eV": "How far joining raises the film's levels against the substrate's, from where a common vacuum level puts them.", "standard_errors": "Rough allowances for tied endings, a field in a slab, charge in r²SCAN's bands or a semimetal's gap on the k-mesh. They aren't statistical, and leave out the method's own error."}, "search": ["the learned potential PET-MAD, with D3's dispersion, relaxed 32 placings, and has a work of separation of 2.22 J/m² for this one", "HfPdSn ends, before relaxing and in one cell of its face, in HfPdSn, HfPdSn at 2.2 Å", "InAs ends, before relaxing and in one cell of its face, in InAs, InAs at 2.2 Å"], "other_endings": [], "bonding": "shortest distance across 2.57 Å (As–Pd, the film's atom first); contacts within 1.17 times their covalent radii and 0.7 Å of both atoms' shortest: As–Pd 3.6 per nm² at 2.57 Å, In–Sn 3.6 per nm² at 2.83 Å, In–Hf 3.6 per nm² at 2.92 Å, As–Hf 7.1 per nm² at 2.99 Å", "structure": {"cell_A": [[4.456, 0.0, 0.0], [0.0, 6.301, 0.0], [0.0, 0.0, 57.6]], "symbols": "Hf Pd Sn Hf Pd Sn Hf Pd Sn Hf Pd Sn Hf Pd Sn Hf Pd Sn Hf Pd Sn Hf Pd Sn Hf Pd Sn Hf Pd Sn In As In As In As In As In As In As In As In As In As In As In As", "substrate_atoms": 30, "positions_from_the_learned_potential_A": [[2.23, 3.12, 7.28], [0.0, 1.55, 7.25], [2.23, 6.2, 6.97], [0.0, 0.0, 9.35], [2.23, 4.73, 9.42], [4.46, 3.16, 9.4], [2.23, 3.15, 11.63], [0.0, 1.58, 11.63], [2.23, 0.0, 11.63], [4.46, 0.0, 13.85], [2.23, 4.73, 13.85], [0.0, 3.15, 13.85], [2.23, 3.15, 16.08], [0.0, 1.58, 16.08], [2.23, 0.0, 16.08], [0.0, 0.0, 18.31], [2.23, 4.73, 18.31], [4.46, 3.15, 18.31], [2.23, 3.15, 20.54], [4.46, 1.58, 20.54], [2.23, 0.0, 20.54], [4.46, 6.3, 22.76], [2.22, 4.73, 22.76], [4.45, 3.15, 22.76], [2.22, 3.16, 25.0], [4.45, 1.57, 24.97], [2.22, 0.02, 24.97], [4.45, 0.06, 27.26], [2.22, 4.78, 27.15], [4.45, 3.23, 27.15], [4.43, 1.21, 49.92], [2.21, 6.25, 50.63], [2.21, 4.79, 48.41], [4.44, 3.28, 48.32], [4.44, 1.62, 46.2], [2.21, 0.08, 46.25], [2.21, 4.79, 44.13], [4.44, 3.26, 44.13], [4.44, 1.64, 42.03], [2.21, 0.11, 42.03], [2.21, 4.79, 39.93], [4.44, 3.26, 39.93], [4.44, 1.64, 37.83], [2.21, 0.11, 37.83], [2.21, 4.79, 35.72], [4.44, 3.26, 35.72], [4.44, 1.6, 33.69], [2.21, 0.1, 33.59], [2.22, 4.81, 31.47], [4.44, 3.31, 31.64], [4.45, 1.78, 29.58], [2.22, 6.28, 29.22]], "relaxed_positions_A": [[2.23, 3.12, 7.28], [0.0, 1.55, 7.25], [2.23, 6.2, 6.97], [0.0, 0.0, 9.35], [2.23, 4.73, 9.42], [4.46, 3.16, 9.4], [2.23, 3.15, 11.63], [0.0, 1.58, 11.63], [2.23, 0.0, 11.63], [4.46, 0.0, 13.85], [2.23, 4.73, 13.85], [0.0, 3.15, 13.85], [2.23, 3.15, 16.08], [0.0, 1.58, 16.08], [2.23, 0.0, 16.08], [0.0, 0.0, 18.31], [2.23, 4.73, 18.31], [4.46, 3.15, 18.31], [2.23, 3.15, 20.54], [4.46, 1.58, 20.54], [2.23, 0.0, 20.54], [4.45, 6.3, 22.76], [2.23, 4.73, 22.76], [4.45, 3.15, 22.77], [2.23, 3.16, 25.01], [4.45, 1.57, 25.0], [2.23, 0.02, 24.97], [4.45, 0.05, 27.26], [2.22, 4.8, 27.15], [4.45, 3.25, 27.16], [4.44, 1.21, 49.97], [2.21, 6.26, 50.68], [2.22, 4.8, 48.46], [4.45, 3.29, 48.37], [4.45, 1.63, 46.25], [2.22, 0.09, 46.3], [2.22, 4.79, 44.18], [4.44, 3.27, 44.18], [4.45, 1.64, 42.08], [2.22, 0.12, 42.08], [2.22, 4.79, 39.98], [4.44, 3.27, 39.98], [4.45, 1.64, 37.88], [2.22, 0.12, 37.88], [2.22, 4.79, 35.78], [4.44, 3.27, 35.78], [4.45, 1.6, 33.72], [2.22, 0.09, 33.64], [2.22, 4.82, 31.47], [4.45, 3.31, 31.68], [4.45, 1.81, 29.6], [2.22, 6.28, 29.25]], "largest_force_eV_per_A": 0.016}, "notes_on_the_results": {"warnings": ["r²SCAN all but closes InAs's gap, so its edges are less sure.", "In r²SCAN's narrower gaps the two crystals' bands overlap, so charge that passes between them may make the offsets too small."]}, "run_times": ["structure search with the learned potential PET-MAD and D3 (52 atoms): 136 s on 16 vCPUs (AMD EPYC).", "r²SCAN+rVV10 potentials and edges of a bulk crystal in our DFT code, 2 runs (2 to 3 atoms): 4 to 12 s each on 16 vCPUs (AMD EPYC, Intel Xeon).", "HSE06 band edges of a bulk crystal in our DFT code, 2 runs (2 to 3 atoms): 6 to 8 s each on 16 vCPUs (AMD EPYC).", "r²SCAN+rVV10 relaxation of a slab in our DFT code, 3 runs (22 to 52 atoms): 48 to 242 s each on 16 vCPUs (Intel Xeon).", "r²SCAN+rVV10 single point of a slab in our DFT code, 3 runs (22 to 52 atoms): 23 to 123 s each on 16 vCPUs (AMD EPYC)."]}